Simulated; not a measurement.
{"formula": "Sc3Se4", "space_group": "C2/m", "property": "Bader charges", "method": {"name": "r²SCAN, with Bader's analysis of the density", "program": "our DFT code", "known_error": "In our tests on over 100 crystals, our DFT code's and VASP's mean charges of an element differed by 0.01 e in the median, and by about 0.3 e at most, in perchlorates, where our DFT code's match a calculation with all the electrons."}, "notes": ["Sites are numbered by element in the order of the structure's list, and are given only where an element's atoms differ by 0.05 e or more.", "A Bader charge is not an oxidation state: in a salt it's usually smaller, and in an alloy it also counts how the atoms share the space.", "Our own script averages the atoms' charges, and gives any maximum of the density on a bond between two like atoms of a non-metal or metalloid to those atoms.", "Electrons between the atoms, as in an electride, count as an atom's unless the density has a maximum there."], "values": {"mean_charges_e": {"Sc": 1.73, "Se": -1.3}, "charges_of_unlike_sites_e": {"Se1": -1.25, "Se2": -1.35}, "mean_basin_volumes_Å3": {"Sc": 10.9, "Se": 31.9}}, "structure": {"cell": {"a": 12.784, "b": 3.842, "c": 6.662, "beta": 101.11}, "sites": [["Sc", "2a", 0, 0, 0], ["Sc", "4i", 0.2483, 0, 0.7438], ["Se", "4i", 0.1271, 0, 0.3695], ["Se", "4i", 0.3759, 0, 0.1259]], "relaxed_in": "r²SCAN", "starting_structure": "a guess, made by putting other elements into another crystal's structure, and relaxing or resizing it with learned potentials"}, "ground_state": {"method": "r²SCAN", "program": "our DFT code", "energy_above_hull_meV_per_atom": 0, "magnetic_order": "none"}, "run_times": {"this_property": ["Our DFT code, r²SCAN single point with Bader charges (7 atoms, 640 k-points): 10 s on 16 vCPUs (AMD EPYC)."]}}